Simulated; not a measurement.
{"series": "Selective deposition: each precursor on a layer of SiMe₃(NMe₂) [(dimethylamino)trimethylsilane] on a disordered RuO₂ layer on Ru(0001), with 3.8 OH per nm² (a model of ruthenium's native oxide)", "what_changes": "the precursor", "about": "These values are gathered from the members' own records, and the series may have further members that aren't given here. A pair of members is compared in the methods that have both. The methods disagree on it if two put it in opposite orders, each by more than any stated margin, and it's otherwise too close to tell if one is within that margin. Signs are counted likewise. A percentage is null where the mean size is within the margin. Agreement between methods doesn't show that they're right.", "quantities": [{"quantity": "the whole precursor's adsorption energy on the full layer, in eV", "methods_and_checks": ["Plane-wave PAW DFT on slabs in the DFT code. Learned potentials proposed the structures, r²SCAN+rVV10 converged them, and any other method is a single point on those. Energies have no zero-point terms. Each member has the fastest of its searched reactions, by transition-state theory at 250 °C and 10 Pa, so the sort can change along the series. A product can fall back until its by-product leaves, or until a further step uses it up, which is assumed to take a second. An H atom that splits off an arriving molecule on a metal is assumed not to return. The layer is one packing in a small periodic cell, on an ideal slab, and a missing molecule repeats in every cell. A real layer has a range of gaps, and boundaries and dirt, and can spread aside to make room. A co-reactant can also change it, as by hydrolysing a silane's remaining ligands. So these numbers don't say whether a real film grows. No barrier in a layer has been checked against a measurement. Forty cases on layers were searched again, from another seed and with twice the effort. In r²SCAN+rVV10, 76 bound states moved by 0.06 eV on average (5% of the binding), and three were lower by 0.2 to 0.9 eV. 126 reactions' tops moved by 0.15 eV (13% of their mean distance from the gas's level): 12 were lower by 0.2 to 1.3 eV, and 14 higher by 0.2 to 1.0. So the fastest rate at 250 °C moved over a hundredfold on 17 of 75 faces. Both searches share their potentials and their rules for sites, and can miss the same path. These are calculated steps on ideal slabs, and no forecast of whether or where a film grows, even where the methods agree. A rule that we built on such steps called 22 of 50 published cases of selective deposition rightly (44%), where always saying “no selectivity” gets 25."], "members": [{"member": "Hf(NMe₂)₄ [tetrakis(dimethylamido)hafnium]", "r²SCAN+rVV10": -0.72, "rev-vdW-DF2": -0.61, "optB88-vdW": -0.92}, {"member": "HfCl₄ [hafnium tetrachloride]", "r²SCAN+rVV10": -0.45, "rev-vdW-DF2": -0.35, "optB88-vdW": -0.54}, {"member": "MoCl₅ [molybdenum pentachloride]", "r²SCAN+rVV10": -0.71, "rev-vdW-DF2": -0.6, "optB88-vdW": -0.82}, {"member": "Ru(tmm)(CO)₃ [tricarbonyl(trimethylenemethane)ruthenium]", "r²SCAN+rVV10": -0.54, "rev-vdW-DF2": -0.43, "optB88-vdW": -0.67}]}, {"quantity": "the energy of the fastest reaction's top on the full layer, from the reactants, in eV", "methods_and_checks": ["Plane-wave PAW DFT on slabs in the DFT code. Learned potentials proposed the structures, r²SCAN+rVV10 converged them, and any other method is a single point on those. Energies have no zero-point terms. Each member has the fastest of its searched reactions, by transition-state theory at 250 °C and 10 Pa, so the sort can change along the series. A product can fall back until its by-product leaves, or until a further step uses it up, which is assumed to take a second. An H atom that splits off an arriving molecule on a metal is assumed not to return. The layer is one packing in a small periodic cell, on an ideal slab, and a missing molecule repeats in every cell. A real layer has a range of gaps, and boundaries and dirt, and can spread aside to make room. A co-reactant can also change it, as by hydrolysing a silane's remaining ligands. So these numbers don't say whether a real film grows. No barrier in a layer has been checked against a measurement. Forty cases on layers were searched again, from another seed and with twice the effort. In r²SCAN+rVV10, 76 bound states moved by 0.06 eV on average (5% of the binding), and three were lower by 0.2 to 0.9 eV. 126 reactions' tops moved by 0.15 eV (13% of their mean distance from the gas's level): 12 were lower by 0.2 to 1.3 eV, and 14 higher by 0.2 to 1.0. So the fastest rate at 250 °C moved over a hundredfold on 17 of 75 faces. Both searches share their potentials and their rules for sites, and can miss the same path. These are calculated steps on ideal slabs, and no forecast of whether or where a film grows, even where the methods agree. A rule that we built on such steps called 22 of 50 published cases of selective deposition rightly (44%), where always saying “no selectivity” gets 25."], "members": [{"member": "Hf(NMe₂)₄ [tetrakis(dimethylamido)hafnium]", "note": "O–H* + Hf(NMe₂)₄ → O–Hf(NMe₂)₃* + HNMe₂. Its top is a constrained structure, and no saddle. Somewhere on its path other bonds changed too, or an inhibitor was pushed up.", "r²SCAN+rVV10": 0.5, "rev-vdW-DF2": 0.61, "optB88-vdW": 0.14}, {"member": "HfCl₄ [hafnium tetrachloride]", "note": "O–H* + HfCl₄ → O–HfCl₃* + HCl, where the product has changes beyond this equation (1 more Cl parted from the Hf). Its top is a constrained structure, and no saddle. Somewhere on its path inhibitors have moved across the face, with no barrier calculated for that. Somewhere on its path other bonds changed too, or an inhibitor was pushed up.", "r²SCAN+rVV10": 0.17, "rev-vdW-DF2": 0.54, "optB88-vdW": 0.35}, {"member": "MoCl₅ [molybdenum pentachloride]", "note": "MoCl₅ → MoCl₄* + Cl*.", "r²SCAN+rVV10": 0.04, "rev-vdW-DF2": 0.54, "optB88-vdW": 0.27}, {"member": "Ru(tmm)(CO)₃ [tricarbonyl(trimethylenemethane)ruthenium]", "note": "Ru(tmm)(CO)₃ → Ru(tmm)(CO)₂* + CO. Its top is a constrained structure, and no saddle. The path was still rising at its top, so the true one may be higher, unless that rise was only the springs' strain. Somewhere on its path other bonds changed too, or an inhibitor was pushed up.", "r²SCAN+rVV10": 1.56, "rev-vdW-DF2": 1.87, "optB88-vdW": 1.44}]}, {"quantity": "the whole precursor's adsorption energy on the layer with one molecule missing, in eV", "methods_and_checks": ["Plane-wave PAW DFT on slabs in the DFT code. Learned potentials proposed the structures, r²SCAN+rVV10 converged them, and any other method is a single point on those. Energies have no zero-point terms. Each member has the fastest of its searched reactions, by transition-state theory at 250 °C and 10 Pa, so the sort can change along the series. A product can fall back until its by-product leaves, or until a further step uses it up, which is assumed to take a second. An H atom that splits off an arriving molecule on a metal is assumed not to return. The layer is one packing in a small periodic cell, on an ideal slab, and a missing molecule repeats in every cell. A real layer has a range of gaps, and boundaries and dirt, and can spread aside to make room. A co-reactant can also change it, as by hydrolysing a silane's remaining ligands. So these numbers don't say whether a real film grows. No barrier in a layer has been checked against a measurement. Forty cases on layers were searched again, from another seed and with twice the effort. In r²SCAN+rVV10, 76 bound states moved by 0.06 eV on average (5% of the binding), and three were lower by 0.2 to 0.9 eV. 126 reactions' tops moved by 0.15 eV (13% of their mean distance from the gas's level): 12 were lower by 0.2 to 1.3 eV, and 14 higher by 0.2 to 1.0. So the fastest rate at 250 °C moved over a hundredfold on 17 of 75 faces. Both searches share their potentials and their rules for sites, and can miss the same path. These are calculated steps on ideal slabs, and no forecast of whether or where a film grows, even where the methods agree. A rule that we built on such steps called 22 of 50 published cases of selective deposition rightly (44%), where always saying “no selectivity” gets 25."], "members": [{"member": "Hf(NMe₂)₄ [tetrakis(dimethylamido)hafnium]", "r²SCAN+rVV10": -1.06, "rev-vdW-DF2": -0.84, "optB88-vdW": -1.25}, {"member": "HfCl₄ [hafnium tetrachloride]", "r²SCAN+rVV10": -2.49, "rev-vdW-DF2": -2.12, "optB88-vdW": -2.38}, {"member": "MoCl₅ [molybdenum pentachloride]", "r²SCAN+rVV10": -1.54, "rev-vdW-DF2": -1.54, "optB88-vdW": -1.76}, {"member": "Ru(tmm)(CO)₃ [tricarbonyl(trimethylenemethane)ruthenium]", "r²SCAN+rVV10": -0.7, "rev-vdW-DF2": -0.18, "optB88-vdW": -0.64}]}, {"quantity": "the energy of the fastest reaction's top on the layer with one molecule missing, from the reactants, in eV", "methods_and_checks": ["Plane-wave PAW DFT on slabs in the DFT code. Learned potentials proposed the structures, r²SCAN+rVV10 converged them, and any other method is a single point on those. Energies have no zero-point terms. Each member has the fastest of its searched reactions, by transition-state theory at 250 °C and 10 Pa, so the sort can change along the series. A product can fall back until its by-product leaves, or until a further step uses it up, which is assumed to take a second. An H atom that splits off an arriving molecule on a metal is assumed not to return. The layer is one packing in a small periodic cell, on an ideal slab, and a missing molecule repeats in every cell. A real layer has a range of gaps, and boundaries and dirt, and can spread aside to make room. A co-reactant can also change it, as by hydrolysing a silane's remaining ligands. So these numbers don't say whether a real film grows. No barrier in a layer has been checked against a measurement. Forty cases on layers were searched again, from another seed and with twice the effort. In r²SCAN+rVV10, 76 bound states moved by 0.06 eV on average (5% of the binding), and three were lower by 0.2 to 0.9 eV. 126 reactions' tops moved by 0.15 eV (13% of their mean distance from the gas's level): 12 were lower by 0.2 to 1.3 eV, and 14 higher by 0.2 to 1.0. So the fastest rate at 250 °C moved over a hundredfold on 17 of 75 faces. Both searches share their potentials and their rules for sites, and can miss the same path. These are calculated steps on ideal slabs, and no forecast of whether or where a film grows, even where the methods agree. A rule that we built on such steps called 22 of 50 published cases of selective deposition rightly (44%), where always saying “no selectivity” gets 25."], "members": [{"member": "Hf(NMe₂)₄ [tetrakis(dimethylamido)hafnium]", "note": "O–H* + Hf(NMe₂)₄ → O–Hf(NMe₂)₃* + HNMe₂. Its top is a constrained structure, and no saddle.", "r²SCAN+rVV10": -0.29, "rev-vdW-DF2": -0.29, "optB88-vdW": -0.43}, {"member": "HfCl₄ [hafnium tetrachloride]", "note": "HfCl₄ → its products* (Hf–Cl parted). It's taken to have no barrier, which DFT didn't test."}, {"member": "MoCl₅ [molybdenum pentachloride]", "note": "MoCl₅ → MoCl₄* + Cl*. Somewhere on its path other bonds changed too, or an inhibitor was pushed up.", "r²SCAN+rVV10": -1.41, "rev-vdW-DF2": -1.3, "optB88-vdW": -1.53}, {"member": "Ru(tmm)(CO)₃ [tricarbonyl(trimethylenemethane)ruthenium]", "note": "Ru(tmm)(CO)₃ → Ru(tmm)(CO)₂* + CO. Its top is a constrained structure, and no saddle. The path was still rising at its top, so the true one may be higher, unless that rise was only the springs' strain. Somewhere on its path other bonds changed too, or an inhibitor was pushed up.", "r²SCAN+rVV10": 0.35, "rev-vdW-DF2": 0.89, "optB88-vdW": 0.36}]}]}